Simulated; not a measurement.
{"series": "Pairs of Ge on a site of Ga with a defect on a site of Ga in wurtzite GaN, at the charge -1", "what_changes": "the partner", "about": "These values are gathered from the members' own records, and the series may have further members that aren't given here. A pair of members is compared in the methods that have both. The methods disagree on it if two put it in opposite orders, each by more than any stated margin, and it's otherwise too close to tell if one is within that margin. Signs are counted likewise. A percentage is null where the mean size is within the margin. Agreement between methods doesn't show that they're right.", "quantities": [{"quantity": "the relaxation volume with the Fermi level tied to the valence band's edge, in Å³", "methods_and_checks": ["Plane-wave PAW DFT, from supercells' stresses, with each method on its own lattice. Against measurements, and as a share of their mean size, HSE06 missed the volumes of 12 dopants in Si, Ge, GaAs and diamond by 20% on average, the pressure shifts of 16 levels in Si, Ge, GaAs and InP by 19%, and the traceless dipoles of 6 defects in Si and diamond by 26%, with every clear sign right. Most of those levels' shifts are largely the band's own. No other host was checked, and so no oxide or nitride."], "members": [{"member": "Li on a site of Ga", "HSE06": -0.4, "DD-r²SCAN": -0.4, "r²SCAN": -0.6, "HSEsol": -0.4}, {"member": "a vacancy of Ga", "HSE06": 1.5, "DD-r²SCAN": 1.2, "r²SCAN": 0.7}], "agreement": {"margin": 0.7, "all methods": {"on_each_member's_sign": {"agree": 0, "disagree": 0, "too_close_to_tell": 2}, "on_each_pair's_order": {"agree": 1, "disagree": 0}}, "DD-r²SCAN against HSE06": {"on_each_member's_sign": {"agree": 1, "disagree": 0, "too_close_to_tell": 1}, "on_each_pair's_order": {"agree": 1, "disagree": 0}, "mean_difference": -0.15, "mean_absolute_difference_as_percent_of_the_mean_size": 15.8, "mean_absolute_difference_in_changes_between_members_as_percent_of_their_mean_size": 15.8}, "r²SCAN against HSE06": {"on_each_member's_sign": {"agree": 0, "disagree": 0, "too_close_to_tell": 2}, "on_each_pair's_order": {"agree": 1, "disagree": 0}, "mean_difference": -0.5, "mean_absolute_difference_as_percent_of_the_mean_size": 52.6, "mean_absolute_difference_in_changes_between_members_as_percent_of_their_mean_size": 31.6}}}]}